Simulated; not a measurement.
{"formula": "AcPtAl4Si2", "space_group": "P4/mmm", "property": "Bader charges", "method": {"name": "r²SCAN, with Bader's analysis of the density", "program": "our DFT code", "known_error": "In our tests on over 100 crystals, our DFT code's and VASP's mean charges of an element differed by 0.01 e in the median, and by about 0.3 e at most, in perchlorates, where our DFT code's match a calculation with all the electrons."}, "notes": ["A Bader charge is not an oxidation state: in a salt it's usually smaller, and in an alloy it also counts how the atoms share the space.", "Our own script averages the atoms' charges, and gives any maximum of the density on a bond between two like atoms of a non-metal or metalloid to those atoms.", "Electrons between the atoms, as in an electride, count as an atom's unless the density has a maximum there.", "The values leave out spin–orbit coupling."], "structure": {"cell": {"a": 4.377, "c": 7.912}, "sites": [["Ac", "1a", 0, 0, 0], ["Pt", "1b", 0, 0, 0.5], ["Al", "4i", 0, 0.5, 0.3309], ["Si", "2h", 0.5, 0.5, 0.1492]], "relaxed_in": "r²SCAN", "starting_structure": "a guess, made by putting other elements into another crystal's structure, and relaxing or resizing it with learned potentials"}, "values": {"mean_charges_e": {"Ac": 1.58, "Pt": -4.55, "Al": 1.74, "Si": -1.98}, "mean_basin_volumes_Å3": {"Ac": 24.2, "Pt": 39.8, "Al": 8.2, "Si": 27.4}}, "ground_state": {"method": "r²SCAN", "program": "our DFT code", "energy_above_hull_meV_per_atom": 0, "magnetic_order": "none"}, "run_times": {"this_property": ["Our DFT code, r²SCAN single point with Bader charges (8 atoms, 576 k-points): 38 s on 4 vCPUs (Intel Xeon)."]}}